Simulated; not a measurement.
{"material": "P6₃/mmc Ti₂GaN(0001) on I4mm BaSrTi₂O₆(100) [perovskite (110)]", "family": "metals on semiconductors and insulators", "design": {"substrate": "BaSrTi2O6", "film": "Ti2GaN", "fit": 1}, "method": "One abrupt interface between two stoichiometric slabs in vacuum, at 0 K, with the film strained to the substrate. Indices are on the axes of each space group's standard setting. Each crystal was relaxed beforehand in r²SCAN+rVV10 in VASP. The learned potential PET-MAD ranked its faces and endings, and with D3 chose the arrangement, and but for magnetic metals and some other magnets set the film's thinning and inner displacements and each slab's far face, which DFT holds as they are. r²SCAN+rVV10 in our DFT code (PAW, 480 eV, dipole correction) relaxed up to 6 Å on each side of the interface, and the same atoms of each slab alone, for up to three pairs of endings. The values are those of the pair with the highest work of separation less the cost of its two cuts, which is the potential's less what the bare slabs gain in DFT. Band edges are those of the unstrained bulk crystals in HSE06, plus any spin–orbit shift from r²SCAN in VASP, lined up by the atoms' potentials in each slab's middle, and followed to the interface along any field there.", "check_against_measurements": {"summary": "The barriers were compared with published measurements on 249 pairs, whatever face was measured and with a pair's two barriers related by its measured gap, and were 0.45 eV off for electrons and 0.53 for holes (root mean square), with the largest misses on wide gaps. Their differences between two substrates under one metal beat predicting none, though for electrons only narrowly without the gaps of over 5 eV, but those between two metals on one substrate didn't: they were 0.44 eV off against 0.38, though 70% of those measured at 0.2 eV or more had the right sign. The works were compared with those of 62 pairs, mostly from liquid drops on ceramics or glass and then raised by 28% (the median by which the solid metals' calculated surface energies exceed their liquids' measured surface tensions), and were 0.76 J/m² too high on average, most of all on nitrides, SiC and diamond, and their differences were worse than predicting none (1.04 against 0.54 J/m²). The dipole is unchecked. Where two metals' barriers were calculated to differ by 0.65 eV or more, the measured difference was typically a third of that, so a ranking of metals is the calculation's, and may not hold in real contacts. The 25 electron barriers that were calculated at 0.6 eV or less, with 1.5 eV or more for holes, were 0.5 eV too low on average. About a fifth of the library was added after this comparison: most of its magnets, ordered alloys and semimetals, every crystal of over 24 atoms, and those with Pr, Nd or a noble gas. Eleven electron barriers with those metals, seven of them Cr's, were then 0.77 eV off, or 0.43 without Cr on BN, which was 2.2 eV too low. Three more were stopped unfinished.", "properties": {"electron barrier": {"bar": "missed, with an error in a change of substrate of 0.63 eV, against a bar of 0.40 and 1.31 for predicting no change", "least_change_taken_as_resolved": "0.65 eV"}, "hole barrier": {"bar": "missed, with an error in a change of substrate of 0.80 eV, against a bar of 0.40 and 1.71 for predicting no change", "least_change_taken_as_resolved": "0.8 eV"}}, "failed": {"a barrier's change between two metals on one substrate": "an error of 0.44 eV, against a bar of 0.40 and 0.38 for predicting no change", "work of separation": "an error in a change of 1.04 J/m², against a bar of 0.45 and 0.54 for predicting no change"}}, "known_limit": "Against measurements of liquid metals on crystals with a gap, this method's works of separation did worse than predicting no change. They are those of ideal, clean faces, and can be many times the measured ones, above all on diamond, SiC and nitrides. Our DFT code often warns that a k-mesh, which is shifted off Γ, lacks the crystal's symmetry. For 107 bulk crystals with that warning, the HSE06 gaps were within 0.1 eV of VASP's. Its effect on the slabs is untested.", "warnings": ["BaSrTi₂O₆ is a small ordered cell, which stands for a crystal whose mixed atoms are usually disordered. Its gap and band edges may differ from a random one's by a few tenths of an eV.", "Nothing tests how far the two crystals would react in time, or whether this interface could be grown. Other faces, endings or oxygen contents can give very different values."], "caution": "Some of these results are doubtful; see the notes after them.", "substrate": {"formula": "BaSrTi2O6", "space_group": "I4mm", "lattice_lengths_A": [5.577, 5.577, 7.928], "face": "(100)", "cells_in_the_ending": 1, "outer_planes_before_relaxing": "O₂, BaSrTi₂O₂ at 1.4 Å, O₄ at 2.8 Å (the cut goes through a plane of O₄, and leaves it partly filled, with O₂)", "on_the_relaxed_bare_face": "each element's outermost atom lies at a depth of 0.0 Å for O, 0.9 Å for Ba, 1.1 Å for Sr and 1.2 Å for Ti", "hse06_gap_eV": 3.31, "r2scan_rvv10_gap_without_spin_orbit_coupling_eV": 2.23, "spin_orbit_coupling_included": true, "bare_ionisation_energy_eV": 7.02, "bare_electron_affinity_eV": 3.72}, "film": {"formula": "Ti2GaN", "space_group": "P6_3/mmc", "lattice_lengths_A": [2.993, 2.993, 13.243], "face": "(0001)", "cells_in_the_ending": 1, "outer_planes_before_relaxing": "Ti, N at 1.2 Å, Ti at 2.3 Å", "on_the_relaxed_bare_face": "each element's outermost atom lies at a depth of 0.0 Å for Ti, 1.1 Å for N and 4.4 Å for Ga", "note": "The lattice lengths are the unstrained crystal's, and the bare levels the strained film's.", "bare_work_function_eV": 4.89}, "fit": "11 cells of Ti₂GaN(0001) on 2 of BaSrTi₂O₆(100), with [5-4-10] along [001], in 88.4 Å² and 228 atoms; the film is strained by +5.0% and −1.3% in the plane and −1.0% along its normal", "values": {"electron_barrier_eV": 0.03, "hole_barrier_eV": 3.27, "work_of_separation_J_per_m2": 2.66, "shortest_distance_across_A": 1.99, "interface_dipole_eV": 1.14}, "standard_errors": {"electron_barrier_eV": 0.2, "hole_barrier_eV": 0.2, "interface_dipole_eV": 0.2}, "definitions": {"electron_barrier_eV": "The substrate's conduction edge less the Fermi level.", "hole_barrier_eV": "The Fermi level less the substrate's valence edge.", "work_of_separation_J_per_m2": "The energy to part the interface into two relaxed slabs, with the film still strained.", "shortest_distance_across_A": "The shortest distance between an atom of the substrate and one of the film.", "interface_dipole_eV": "How far joining raises the film's levels against the substrate's, from where a common vacuum level puts them.", "standard_errors": "Rough allowances for tied endings, a field in a slab, charge in r²SCAN's bands or a semimetal's gap on the k-mesh. They aren't statistical, and leave out the method's own error."}, "search": ["the learned potential PET-MAD, with D3's dispersion, relaxed 64 placings of 2 pairs of endings, and has a work of separation of 3.21 J/m² for this one", "BaSrTi₂O₆ ends, before relaxing and in one cell of its face, in O₂, BaSrTi₂O₂ at 1.4 Å, O₄ at 2.8 Å (the cut goes through a plane of O₄, and leaves it partly filled, with O₂)", "Ti₂GaN ends, before relaxing and in one cell of its face, in Ti, N at 1.2 Å, Ti at 2.3 Å", "BaSrTi₂O₆'s indices are on its ordered cell's axes, and its (100) is the (110) face of its parent perovskite"], "other_endings": [], "bonding": "shortest distance across 1.99 Å (Ti–O, the film's atom first); contacts within 1.17 times their covalent radii and 0.7 Å of both atoms' shortest: Ti–O 20.4 per nm² at 1.99–2.49 Å, Ti–Ti 1.1 per nm² at 2.82 Å", "structure": {"cell_A": [[0.0, 7.928, 0.0], [-11.154, 0.0, 0.0], [0.0, 0.0, 44.8]], "symbols": "O O Ba Sr Ti Ti O O O O O O Ba Sr Ti Ti O O O O O O Ba Sr Ti Ti O O O O O O Ba Sr Ti Ti O O O O O O Ba Sr Ti Ti O O O O O O Ba Sr Ti Ti O O O O O O Ba Sr Ti Ti O O O O O O Ba Sr Ti Ti O O O O O O Ba Sr Ti Ti O O O O O O Ba Sr Ti Ti O O O O O O Ba Sr Ti Ti O O O O O O Ba Sr Ti Ti O O O O O O Ba Sr Ti Ti O O O O O O Ba Sr Ti Ti O O O O Ga Ti N Ti Ga Ti N Ti Ga Ti N Ti Ga Ti N Ti Ga Ti N Ti Ga Ti N Ti Ga Ti N Ti Ga Ti N Ti Ga Ti N Ti Ga Ti N Ti Ga Ti N Ti Ga Ti N Ti Ga Ti N Ti Ga Ti N Ti Ga Ti N Ti Ga Ti N Ti Ga Ti N Ti Ga Ti N Ti Ga Ti N Ti Ga Ti N Ti Ga Ti N Ti Ga Ti N Ti", "substrate_atoms": 140, "positions_from_the_learned_potential_A": [[-4.37, 2.05, 6.69], [-1.24, 5.78, 6.69], [-5.58, 7.88, 7.61], [-5.61, 3.92, 7.86], [-2.54, 5.9, 7.86], [-3.07, 1.96, 7.85], [-2.81, 7.87, 7.73], [-2.77, 3.89, 7.85], [-1.52, 5.95, 9.34], [-4.36, 5.86, 9.04], [-4.08, 1.87, 9.34], [-1.24, 1.91, 9.06], [-2.8, 3.93, 10.61], [-2.78, 7.92, 10.6], [-5.64, 1.98, 10.57], [-5.52, 5.98, 10.57], [-5.59, 3.87, 10.57], [-5.56, 7.84, 10.58], [-4.18, 1.91, 11.98], [-1.4, 1.91, 11.98], [-1.39, 5.87, 11.98], [-4.19, 5.87, 11.98], [-5.58, 7.89, 13.37], [-5.58, 3.95, 13.37], [-2.79, 5.95, 13.37], [-2.79, 1.98, 13.37], [-2.79, 7.84, 13.37], [-2.79, 3.88, 13.37], [-1.39, 5.87, 14.76], [-4.19, 5.87, 14.76], [-4.18, 1.91, 14.77], [-1.4, 1.91, 14.77], [-2.79, 3.93, 16.16], [-2.79, 7.92, 16.16], [-5.58, 1.98, 16.16], [-5.58, 5.95, 16.16], [-5.58, 3.88, 16.16], [-5.58, 7.84, 16.16], [-4.18, 1.91, 17.55], [-1.4, 1.91, 17.55], [-1.39, 5.87, 17.56], [-4.19, 5.87, 17.56], [-5.58, 7.89, 18.95], [-5.58, 3.95, 18.95], [-2.79, 5.95, 18.95], [-2.79, 1.98, 18.95], [-2.79, 7.84, 18.95], [-2.79, 3.88, 18.95], [-1.41, 5.92, 20.42], [-4.2, 5.9, 20.35], [-4.16, 1.88, 20.42], [-1.38, 1.91, 20.42], [-2.77, 3.89, 21.71], [-2.79, 7.88, 21.66], [-5.61, 1.91, 21.72], [-5.52, 5.87, 21.68], [-5.56, 3.9, 21.73], [-5.65, 7.85, 21.79], [-4.18, 1.85, 23.28], [-1.38, 1.98, 23.29], [-1.36, 5.81, 23.28], [-4.16, 5.85, 23.09], [-5.5, 7.82, 24.39], [-5.5, 3.89, 24.29], [-2.81, 5.81, 24.51], [-2.82, 1.96, 24.57], [-2.76, 7.69, 24.83], [-3.01, 3.82, 24.82], [-4.39, 5.8, 25.85], [-0.52, 2.92, 26.15], [-9.95, 2.05, 6.69], [-6.82, 5.78, 6.69], [-0.0, 7.88, 7.61], [-0.03, 3.92, 7.86], [-8.11, 5.9, 7.86], [-8.64, 1.96, 7.85], [-8.38, 7.87, 7.73], [-8.35, 3.89, 7.85], [-7.09, 5.95, 9.34], [-9.94, 5.86, 9.04], [-9.66, 1.87, 9.34], [-6.81, 1.91, 9.06], [-8.38, 3.93, 10.61], [-8.36, 7.92, 10.6], [-0.06, 1.98, 10.57], [-11.1, 5.98, 10.57], [-0.01, 3.87, 10.57], [-11.14, 7.84, 10.58], [-9.76, 1.91, 11.98], [-6.97, 1.91, 11.98], [-6.97, 5.87, 11.98], [-9.76, 5.87, 11.98], [0.0, 7.89, 13.37], [0.0, 3.95, 13.37], [-8.37, 5.95, 13.37], [-8.37, 1.98, 13.37], [-8.37, 7.84, 13.37], [-8.37, 3.88, 13.37], [-6.97, 5.87, 14.76], [-9.76, 5.87, 14.76], [-9.76, 1.91, 14.77], [-6.97, 1.91, 14.77], [-8.37, 3.93, 16.16], [-8.37, 7.92, 16.16], [0.0, 1.98, 16.16], [0.0, 5.95, 16.16], [0.0, 3.88, 16.16], [0.0, 7.84, 16.16], [-9.76, 1.91, 17.55], [-6.97, 1.91, 17.55], [-6.97, 5.87, 17.56], [-9.76, 5.87, 17.56], [0.0, 7.89, 18.95], [0.0, 3.95, 18.95], [-8.37, 5.95, 18.95], [-8.37, 1.98, 18.95], [-8.37, 7.84, 18.95], [-8.37, 3.88, 18.95], [-7.01, 5.89, 20.42], [-9.77, 5.92, 20.39], [-9.73, 1.9, 20.44], [-6.98, 1.91, 20.39], [-8.35, 3.93, 21.7], [-8.37, 7.9, 21.64], [-0.01, 1.95, 21.72], [-11.14, 5.92, 21.72], [-11.13, 3.92, 21.72], [-11.15, 7.9, 21.84], [-9.69, 2.04, 23.38], [-6.96, 2.03, 23.24], [-6.98, 5.74, 23.45], [-9.7, 5.92, 23.24], [-0.04, 0.03, 24.45], [-11.02, 4.02, 24.22], [-8.34, 6.13, 24.62], [-8.3, 1.97, 24.66], [-8.3, 0.03, 24.83], [-8.7, 3.59, 25.79], [-10.52, 5.88, 26.06], [-6.57, 1.73, 25.98], [-7.58, 6.61, 38.11], [-8.93, 5.43, 35.97], [-7.24, 4.95, 34.84], [-7.58, 6.64, 33.71], [-8.91, 5.46, 31.59], [-7.57, 6.64, 29.44], [-7.23, 4.95, 28.36], [-8.93, 5.35, 27.22], [-9.61, 0.84, 38.11], [-10.95, 7.59, 35.97], [-9.26, 7.12, 34.84], [-9.6, 0.87, 33.71], [-10.94, 7.62, 31.59], [-9.58, 0.84, 29.46], [-9.23, 7.07, 28.34], [-10.92, 7.45, 27.37], [-8.59, 3.72, 38.11], [-9.94, 2.55, 35.97], [-8.25, 2.07, 34.84], [-8.59, 3.76, 33.71], [-9.93, 2.58, 31.59], [-8.6, 3.74, 29.48], [-8.26, 2.03, 28.34], [-9.98, 2.49, 27.2], [-1.49, 0.12, 38.11], [-2.84, 6.87, 35.97], [-1.15, 6.4, 34.84], [-1.49, 0.15, 33.71], [-2.83, 6.9, 31.59], [-1.53, 0.14, 29.46], [-1.2, 6.4, 28.33], [-2.93, 6.95, 27.02], [-0.48, 3.0, 38.11], [-1.83, 1.83, 35.97], [-0.14, 1.35, 34.84], [-0.48, 3.04, 33.71], [-1.82, 1.86, 31.59], [-0.47, 3.03, 29.5], [-0.13, 1.31, 28.4], [-1.75, 1.89, 27.3], [-10.62, 5.89, 38.11], [-0.81, 4.71, 35.97], [-10.28, 4.23, 34.84], [-10.62, 5.92, 33.71], [-0.8, 4.74, 31.59], [-10.61, 5.87, 29.51], [-10.3, 4.18, 28.37], [-0.79, 4.74, 27.22], [-4.54, 7.33, 38.11], [-5.88, 6.15, 35.97], [-4.19, 5.68, 34.84], [-4.53, 7.36, 33.71], [-5.87, 6.18, 31.59], [-4.53, 7.4, 29.41], [-4.17, 5.69, 28.38], [-5.87, 6.1, 27.21], [-3.52, 2.28, 38.11], [-4.87, 1.11, 35.97], [-3.18, 0.63, 34.84], [-3.52, 2.31, 33.71], [-4.86, 1.13, 31.59], [-3.53, 2.36, 29.44], [-3.2, 0.68, 28.31], [-4.92, 1.27, 27.23], [-2.51, 5.17, 38.11], [-3.86, 3.99, 35.97], [-2.17, 3.51, 34.84], [-2.51, 5.2, 33.71], [-3.84, 4.02, 31.59], [-2.5, 5.22, 29.44], [-2.17, 3.54, 28.32], [-3.73, 4.15, 27.0], [-6.56, 1.56, 38.11], [-7.91, 0.38, 35.97], [-6.22, 7.84, 34.84], [-6.56, 1.59, 33.71], [-7.9, 0.41, 31.59], [-6.59, 1.57, 29.46], [-6.23, 7.84, 28.28], [-7.91, 0.36, 27.01], [-5.55, 4.45, 38.11], [-6.9, 3.27, 35.97], [-5.21, 2.79, 34.84], [-5.55, 4.48, 33.71], [-6.89, 3.3, 31.59], [-5.54, 4.48, 29.45], [-5.22, 2.84, 28.34], [-6.97, 3.23, 27.24]], "relaxed_positions_A": [[-4.37, 2.05, 6.69], [-1.24, 5.78, 6.69], [-5.58, 7.88, 7.61], [-5.61, 3.92, 7.86], [-2.54, 5.9, 7.86], [-3.07, 1.96, 7.85], [-2.81, 7.87, 7.73], [-2.77, 3.89, 7.85], [-1.52, 5.95, 9.34], [-4.36, 5.86, 9.04], [-4.08, 1.87, 9.34], [-1.24, 1.91, 9.06], [-2.8, 3.93, 10.61], [-2.78, 7.92, 10.6], [-5.64, 1.98, 10.57], [-5.52, 5.98, 10.57], [-5.59, 3.87, 10.57], [-5.56, 7.84, 10.58], [-4.18, 1.91, 11.98], [-1.4, 1.91, 11.98], [-1.39, 5.87, 11.98], [-4.19, 5.87, 11.98], [-5.58, 7.89, 13.37], [-5.58, 3.95, 13.37], [-2.79, 5.95, 13.37], [-2.79, 1.98, 13.37], [-2.79, 7.84, 13.37], [-2.79, 3.88, 13.37], [-1.39, 5.87, 14.76], [-4.19, 5.87, 14.76], [-4.18, 1.91, 14.77], [-1.4, 1.91, 14.77], [-2.79, 3.93, 16.16], [-2.79, 7.92, 16.16], [-5.58, 1.98, 16.16], [-5.58, 5.95, 16.16], [-5.58, 3.88, 16.16], [-5.58, 7.84, 16.16], [-4.18, 1.91, 17.55], [-1.4, 1.91, 17.55], [-1.39, 5.87, 17.56], [-4.19, 5.87, 17.56], [-5.58, 7.89, 18.95], [-5.58, 3.95, 18.95], [-2.79, 5.95, 18.95], [-2.79, 1.98, 18.95], [-2.79, 7.84, 18.95], [-2.79, 3.88, 18.95], [-1.43, 5.92, 20.42], [-4.21, 5.9, 20.37], [-4.17, 1.88, 20.43], [-1.4, 1.9, 20.42], [-2.79, 3.9, 21.71], [-2.79, 7.88, 21.66], [-5.6, 1.92, 21.71], [-5.54, 5.88, 21.68], [-5.58, 3.9, 21.73], [-5.68, 7.85, 21.8], [-4.21, 1.89, 23.28], [-1.4, 1.99, 23.3], [-1.39, 5.8, 23.27], [-4.2, 5.83, 23.13], [-5.53, 7.82, 24.4], [-5.5, 3.9, 24.31], [-2.83, 5.85, 24.51], [-2.82, 1.94, 24.54], [-2.79, 7.77, 24.71], [-3.01, 3.82, 24.89], [-4.31, 5.86, 25.91], [-0.45, 2.96, 26.21], [-9.95, 2.05, 6.69], [-6.82, 5.78, 6.69], [-0.0, 7.88, 7.61], [-0.03, 3.92, 7.86], [-8.11, 5.9, 7.86], [-8.64, 1.96, 7.85], [-8.38, 7.87, 7.73], [-8.35, 3.89, 7.85], [-7.09, 5.95, 9.34], [-9.94, 5.86, 9.04], [-9.66, 1.87, 9.34], [-6.81, 1.91, 9.06], [-8.38, 3.93, 10.61], [-8.36, 7.92, 10.6], [-0.06, 1.98, 10.57], [-11.1, 5.98, 10.57], [-0.01, 3.87, 10.57], [-11.14, 7.84, 10.58], [-9.76, 1.91, 11.98], [-6.97, 1.91, 11.98], [-6.97, 5.87, 11.98], [-9.76, 5.87, 11.98], [0.0, 7.89, 13.37], [0.0, 3.95, 13.37], [-8.37, 5.95, 13.37], [-8.37, 1.98, 13.37], [-8.37, 7.84, 13.37], [-8.37, 3.88, 13.37], [-6.97, 5.87, 14.76], [-9.76, 5.87, 14.76], [-9.76, 1.91, 14.77], [-6.97, 1.91, 14.77], [-8.37, 3.93, 16.16], [-8.37, 7.92, 16.16], [0.0, 1.98, 16.16], [0.0, 5.95, 16.16], [0.0, 3.88, 16.16], [0.0, 7.84, 16.16], [-9.76, 1.91, 17.55], [-6.97, 1.91, 17.55], [-6.97, 5.87, 17.56], [-9.76, 5.87, 17.56], [0.0, 7.89, 18.95], [0.0, 3.95, 18.95], [-8.37, 5.95, 18.95], [-8.37, 1.98, 18.95], [-8.37, 7.84, 18.95], [-8.37, 3.88, 18.95], [-7.02, 5.89, 20.43], [-9.78, 5.92, 20.38], [-9.74, 1.89, 20.44], [-6.99, 1.91, 20.4], [-8.36, 3.92, 21.72], [-8.38, 7.89, 21.63], [-0.0, 1.95, 21.71], [-11.15, 5.92, 21.71], [-11.14, 3.91, 21.71], [-11.16, 7.89, 21.83], [-9.71, 2.05, 23.42], [-6.98, 2.07, 23.3], [-7.02, 5.72, 23.51], [-9.75, 5.88, 23.23], [-0.07, -0.0, 24.44], [-11.08, 4.01, 24.23], [-8.44, 6.11, 24.63], [-8.3, 1.95, 24.68], [-8.32, -0.0, 24.79], [-8.67, 3.56, 25.81], [-10.35, 5.89, 26.04], [-6.53, 1.71, 26.04], [-7.51, 6.63, 38.19], [-8.86, 5.46, 36.05], [-7.17, 4.98, 34.91], [-7.51, 6.66, 33.78], [-8.84, 5.48, 31.66], [-7.5, 6.66, 29.49], [-7.14, 4.96, 28.43], [-8.83, 5.34, 27.28], [-9.54, 0.87, 38.19], [-10.88, 7.62, 36.05], [-9.19, 7.14, 34.91], [-9.53, 0.9, 33.78], [-10.87, 7.65, 31.66], [-9.52, 0.86, 29.53], [-9.17, 7.09, 28.39], [-10.87, 7.49, 27.39], [-8.52, 3.75, 38.19], [-9.87, 2.57, 36.05], [-8.18, 2.1, 34.91], [-8.52, 3.78, 33.78], [-9.86, 2.6, 31.66], [-8.52, 3.75, 29.54], [-8.18, 2.04, 28.4], [-9.91, 2.51, 27.26], [-1.42, 0.15, 38.19], [-2.77, 6.9, 36.05], [-1.08, 6.42, 34.91], [-1.42, 0.18, 33.78], [-2.76, 6.93, 31.66], [-1.44, 0.16, 29.52], [-1.1, 6.43, 28.4], [-2.83, 7.0, 27.08], [-0.41, 3.03, 38.19], [-1.76, 1.85, 36.05], [-0.07, 1.38, 34.91], [-0.41, 3.06, 33.78], [-1.74, 1.88, 31.66], [-0.4, 3.04, 29.56], [-0.05, 1.34, 28.44], [-1.68, 1.88, 27.33], [-10.55, 5.91, 38.19], [-0.74, 4.73, 36.05], [-10.21, 4.26, 34.91], [-10.55, 5.94, 33.78], [-0.73, 4.76, 31.66], [-10.53, 5.91, 29.57], [-10.22, 4.21, 28.43], [-0.68, 4.77, 27.29], [-4.47, 7.35, 38.19], [-5.81, 6.18, 36.05], [-4.12, 5.7, 34.91], [-4.46, 7.39, 33.78], [-5.8, 6.21, 31.66], [-4.45, 7.41, 29.49], [-4.09, 5.71, 28.45], [-5.74, 6.1, 27.3], [-3.45, 2.31, 38.19], [-4.8, 1.13, 36.05], [-3.11, 0.66, 34.91], [-3.45, 2.34, 33.78], [-4.79, 1.16, 31.66], [-3.45, 2.38, 29.48], [-3.13, 0.69, 28.37], [-4.86, 1.25, 27.3], [-2.44, 5.19, 38.19], [-3.79, 4.01, 36.05], [-2.1, 3.54, 34.91], [-2.44, 5.22, 33.78], [-3.77, 4.04, 31.66], [-2.42, 5.24, 29.49], [-2.09, 3.56, 28.36], [-3.67, 4.16, 27.04], [-6.49, 1.59, 38.19], [-7.84, 0.41, 36.05], [-6.15, 7.86, 34.91], [-6.49, 1.62, 33.78], [-7.83, 0.44, 31.66], [-6.51, 1.58, 29.54], [-6.17, 7.84, 28.36], [-7.85, 0.41, 27.14], [-5.48, 4.47, 38.19], [-6.83, 3.29, 36.05], [-5.14, 2.82, 34.91], [-5.48, 4.5, 33.78], [-6.81, 3.32, 31.66], [-5.48, 4.48, 29.52], [-5.14, 2.85, 28.39], [-6.87, 3.26, 27.31]], "largest_force_eV_per_A": 0.039}, "notes_on_the_results": {"warnings": ["BaSrTi₂O₆'s bare levels, and so the dipole, are those of its partly filled plane, and may be far from a real surface's. So may the line-up, where the crystals hardly bond.", "The Fermi level has reached r²SCAN's own conduction band, whose carriers hold it back, so the barriers are less sure. The edges are read just behind the relaxed atoms.", "The joined cell has rearranged, moving an atom of O in BaSrTi₂O₆ by 1.4 Å, and another search could end elsewhere.", "The crystals have begun to react or mix, and the values include that. These atoms have lost at least half of their shortest bonds to their own crystal, and are bonded to the other: 2 O of BaSrTi₂O₆ (from Ti to Ti)."]}, "run_times": ["structure search with the learned potential PET-MAD and D3 (228 atoms): 564 s on 16 vCPUs (Intel Xeon).", "r²SCAN+rVV10 potentials and edges of a bulk crystal in our DFT code (10 atoms): 10 s on 16 vCPUs (AMD EPYC).", "HSE06 band edges of a bulk crystal in our DFT code (10 atoms): 11 s on 16 vCPUs (AMD EPYC).", "r²SCAN+rVV10 relaxation of a slab in our DFT code, 3 runs (88 to 228 atoms): 68 to 979 s each on 16 vCPUs (AMD EPYC).", "r²SCAN+rVV10 single point of a slab in our DFT code (228 atoms): 315 s on 60 vCPUs (AMD EPYC).", "r²SCAN+rVV10 single point of a slab in our DFT code, 2 runs (88 to 140 atoms): 129 to 222 s each on 16 vCPUs (AMD EPYC)."]}